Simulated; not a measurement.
{"formula": "PbMg6O8", "space_group": "Fm-3m", "property": "effective masses", "method": {"name": "r²SCAN without spin–orbit coupling or phonons, as the bare bands' conductivity masses, averaged over each edge's carriers at 300 K", "program": "The DFT code and BoltzTraP2 26.3.1", "known_error": "In our tests against HSE06 with spin–orbit coupling, r²SCAN's mean masses were 8% off for the electrons of 12 semiconductors and 13% off for the holes of nine, which were mostly too light."}, "notes": ["The distance to the next band is the least at one k-point, among the states within 0.1 eV of the edge.", "The remaining notes are on the crystal's structure and ground state.", "The gap in r²SCAN is typically 20 to 30% too narrow, by our tests."], "structure": {"cell": {"a": 8.615}, "sites": [["Mg", "24d", 0, 0.25, 0.25], ["Pb", "4a", 0, 0, 0], ["O", "8c", 0.25, 0.25, 0.25], ["O", "24e", 0.247, 0, 0]], "relaxed_in": "r²SCAN", "starting_structure": "a guess, made by putting other elements into a known structure and scaling its cell"}, "values": {"electron_mass_mₑ": 0.39, "electron_density_of_states_mass_mₑ": 0.38, "effective_density_of_conduction_states_at_300_K_per_cm3": 5.8e+18, "conduction_bottom_at": "Γ", "distance_to_the_next_conduction_band_eV": 3.33, "hole_mass_mₑ": 2.1, "hole_density_of_states_mass_mₑ": 11, "effective_density_of_valence_states_at_300_K_per_cm3": 8.8e+20, "valence_top_at": "X", "distance_to_the_next_valence_band_eV": 0.0}, "ground_state": {"method": "r²SCAN", "program": "dft", "energy_above_hull_meV_per_atom": 121, "magnetic_order": "none"}, "notes_on_the_results": {"notes": ["The valence band comes within 0.02 eV of its top at Γ too."]}, "run_times": {"this_property": ["r²SCAN single point with band energies, 3 runs (15 atoms, 4×4×4 k-mesh): from 6 s (bands at 1 k-point) to 9 s (bands at 20 k-points) on 4 vCPUs (Intel Xeon), summing to 22 s.", "r²SCAN single point with band energies, 4 runs (15 atoms, 4×4×4 k-mesh): from 8 s (bands at 168 k-points) to 19 s (bands at 320 k-points) on 16 vCPUs (Intel Xeon), summing to 48 s.", "BoltzTraP2, band interpolation and Boltzmann transport (15 atoms, 3 bands, 302 irreducible k-points): 12 s on 4 vCPUs (AMD EPYC).", "Together these used 15 vCPU-minutes."]}}